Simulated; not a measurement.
{"series": "Thermal ALD on θ-CuAl₂(101) from Cu(hfac)(cod)", "what_changes": "the co-reactant", "about": "These values are gathered from the members' own records, and the series may have further members that aren't given here. A pair of members is compared in the methods that have both. The methods disagree on it if two put it in opposite orders, each by more than any stated margin, and it's otherwise too close to tell if one is within that margin. Signs are counted likewise. A percentage is null where the mean size is within the margin. Agreement between methods doesn't show that they're right.", "quantities": [{"quantity": "the width of the film's window of self-limited growth up to 400 °C, in K (25 for each temperature in it)", "methods_and_checks": ["Our own mean-field simulations of thermal ALD on one face of the film, every 25 °C from 50 to 650 °C, with rate constants from plane-wave DFT: rev-vdW-DF2's structures and vibrations, and each functional's single points. Doses are 10 Pa of the precursor for 2 s and 100 Pa of each co-reactant for 10 s. optB88-vdW is close kin to rev-vdW-DF2, and RPBE has no dispersion, which can give a molecule a false barrier to landing. The model has only the film's own surface and buries free carbon only where a quantity says so, so it can miss the decomposition that ends a real window. It assumes that by-products never return, so that an uphill cycle can run, that a dose of Si or B limits itself, and that just one layer of a compound film can react in a cycle, and mixes freely. It also assumes that H and a co-reactant's own species don't crowd the precursor's, though in DFT's layers they do. Many windows rest on that, so a note gives rev-vdW-DF2's value with shared crowding where it differs. Each cycle has its own list of steps, whose choice can change a carbon-bearing precursor's growth hundreds of times, and decide whether there is any. A full layer can jam, since a step's products need their whole size in it, which can give a false lack of growth. Growth can be very sensitive to those sizes: making one residue 7% smaller cut one cycle's a hundredfold, and giving fragments that differ only in H their own sizes, in place of one, moved some onsets by over 200 K, in several functionals alike. Growth counts as the film's where it's near its composition, the precursor doesn't go on depositing with its residues, and no one foreign solid stays favoured, with over one atom a nm² of its foreign elements on the face, through all the doses (in unlimited growth, the precursor's) of the last cycle, or of most of the last ones where they swing. One usually is after some dose, so a real film may be impure. Growth doesn't count as self-limited where a longer dose of the precursor, or of a co-reactant with Al or Zn, was found to raise the deposit steeply, to several layers. All four functionals put every checked deposition from a halide, a carbonyl or RuO4 too far uphill, by about half of its enthalpy's mean size, so a lack of growth, or etching, may be false even where they agree. This model missed our pass mark against published processes (70% of each outcome right, and temperatures within 50 K, better than guessing their median and 75% in order). So did an earlier version, whose cases guided its changes. It ran at its own doses, on flat faces, and is fitted to no case, but wasn't built blind to any. Growth counted, self-limited or not, at any temperature that the paper tried, unless one foreign solid stayed favoured. The figures are rev-vdW-DF2's. Its new cases are too few for a pass. Of 6 processes that grew the metal, it grew it in 3, but all of those are just old cases with one more dose. In 6 that grew an oxide or a nitride, it grew no metal, but nothing else either. For 7 precursors, its temperatures of decomposition were a mean 219 K from the published ones (42% of the absolute temperature; +162 K with its sign), or 120 K (23%; +40 K) if their carbon can become graphite, against 85 K for guessing their median. Many of the published ones are only upper bounds, and one is disputed. On the old cases, which are no test of the changes, it grew the metal in 19 of the 24 that did (RPBE in 4, and rev-vdW-DF2 in 2 if every adsorbate crowds every other), and wrongly in 3 of the 11 that didn't. It was off by 78 K (16%; +58 K) in 18 lowest reported temperatures of growth, against 47 K for guessing, and by 267 K (50%; +255 K) in 8 of decomposition, or 126 K (24%; +37 K) with graphite, against 86 K. Temperatures outside 50 to 650 °C count as those ends, and without graphite 9 of the 15 precursors didn't decompose below 650 °C. Most of the processes that grew the metal burn the ligands of Ru, Rh or Ir, and none confirms the model's growth from a chloride, or of a silicide or an aluminide. The model also missed our pass mark on published processes for Co, Cu, Ni, Pt, W and four nitrides, with no silicide or aluminide among them. They were listed beforehand, but the model was then changed after runs on closely related cycles, and a few weren't calculated. In rev-vdW-DF2 it grew the metal in 13 of 15 that did (7 if every adsorbate crowds every other, and 4 in RPBE), though two of those were only a Cu precursor's own decomposition. The count stayed at 13 until more of nitrogen's steps were added, which made it 14, but that came after these results had been seen, so the gain is no test. It grew the metal in just 2 of 12 more that had been set aside as poorer tests. It grew a conducting nitride in 2 of 10 that did, and only from 450 °C. Of 28 that gave an oxide, another nitride or nothing, it wrongly grew the conductor in 11 (4 with that crowding), and nothing in 14. With O₂ or O₃ as the only co-reactant, all 12 processes of Co, Cu, Ni and W really gave oxides, but it gave the metal in 7. It was off by a mean 122 K (23% of the absolute temperature; +89 K with its sign) in 11 lowest reported temperatures of growth, most of all on the nitrides, against 79 K for guessing their median. In 11 temperatures of decomposition, many only bounds and none on Cu or Ni, it was off by 264 K (51%; +264 K), or 135 K (26%; +84 K) with graphite, against 66 K. Those figures count as 650 °C the 2 that didn't grow below that, and the 7 that didn't decompose (1 with graphite)."], "members": [{"member": "Al(C2H5)3", "note": "As the precursor lands, a ligand already lets go of much of its hold on the metal, so its binding includes that, and its first barriers aren't those of the whole molecule. Whether a search finds such a form is partly chance, and can make similar precursors' binding differ by over 2 eV. The precursor's carbon has no sink in the model's main runs, so any that stays shuts the face, and limits the growth by assumption. A lack of deposition by the precursor alone, or a window's upper end, is therefore no sign that it's stable. In the other limit, if its carbon can also become graphite with no barrier, which may be too easy, the precursor alone still stops up to 650 °C in rev-vdW-DF2. Other residues, or fragments that don't reach bare C, can still shut the face, so that is no sign of stability either. Near or below the simulated amounts of F*, DFT's layers rebuild the face or react, so their saturation is unsure, and a real face may go on reacting.", "rev-vdW-DF2": 0.0, "r²SCAN+rVV10": 0.0, "optB88-vdW": 0.0, "RPBE": 0.0}, {"member": "Al(CH3)2Cl and then H2", "note": "As the precursor lands, a ligand already lets go of much of its hold on the metal, so its binding includes that, and its first barriers aren't those of the whole molecule. Whether a search finds such a form is partly chance, and can make similar precursors' binding differ by over 2 eV. The precursor's carbon has no sink in the model's main runs, so any that stays shuts the face, and limits the growth by assumption. A lack of deposition by the precursor alone, or a window's upper end, is therefore no sign that it's stable. In the other limit, if its carbon can also become graphite with no barrier, which may be too easy, the precursor alone still stops up to 650 °C in rev-vdW-DF2. Other residues, or fragments that don't reach bare C, can still shut the face, so that is no sign of stability either. No calculated solid limits how fast AlHCl2 can leave, so that volatility is assumed. Near or below the simulated amounts of Cu*, C*, F* and O*, DFT's layers rebuild the face or react, so their saturation is unsure, and a real face may go on reacting.", "rev-vdW-DF2": 0.0, "r²SCAN+rVV10": 0.0, "optB88-vdW": 0.0, "RPBE": 0.0}, {"member": "Al(CH3)3", "note": "As the precursor lands, a ligand already lets go of much of its hold on the metal, so its binding includes that, and its first barriers aren't those of the whole molecule. Whether a search finds such a form is partly chance, and can make similar precursors' binding differ by over 2 eV. The precursor's carbon has no sink in the model's main runs, so any that stays shuts the face, and limits the growth by assumption. A lack of deposition by the precursor alone, or a window's upper end, is therefore no sign that it's stable. In the other limit, if its carbon can also become graphite with no barrier, which may be too easy, the precursor alone still stops up to 650 °C in rev-vdW-DF2. Other residues, or fragments that don't reach bare C, can still shut the face, so that is no sign of stability either. Near or below the simulated amounts of F*, DFT's layers rebuild the face or react, so their saturation is unsure, and a real face may go on reacting.", "rev-vdW-DF2": 0.0, "r²SCAN+rVV10": 0.0, "optB88-vdW": 0.0, "RPBE": 0.0}, {"member": "Al(CH3)3 and then H2", "note": "As the precursor lands, a ligand already lets go of much of its hold on the metal, so its binding includes that, and its first barriers aren't those of the whole molecule. Whether a search finds such a form is partly chance, and can make similar precursors' binding differ by over 2 eV. The precursor's carbon has no sink in the model's main runs, so any that stays shuts the face, and limits the growth by assumption. A lack of deposition by the precursor alone, or a window's upper end, is therefore no sign that it's stable. In the other limit, if its carbon can also become graphite with no barrier, which may be too easy, the precursor alone still stops up to 650 °C in rev-vdW-DF2. Other residues, or fragments that don't reach bare C, can still shut the face, so that is no sign of stability either. Near or below the simulated amounts of F* and O*, DFT's layers rebuild the face or react, so their saturation is unsure, and a real face may go on reacting.", "rev-vdW-DF2": 0.0, "r²SCAN+rVV10": 0.0, "optB88-vdW": 0.0, "RPBE": 0.0}, {"member": "Al(CH3CH(CH2)CH3)3", "note": "As the precursor lands, a ligand already lets go of much of its hold on the metal, so its binding includes that, and its first barriers aren't those of the whole molecule. Whether a search finds such a form is partly chance, and can make similar precursors' binding differ by over 2 eV. The precursor's carbon has no sink in the model's main runs, so any that stays shuts the face, and limits the growth by assumption. A lack of deposition by the precursor alone, or a window's upper end, is therefore no sign that it's stable. In the other limit, if its carbon can also become graphite with no barrier, which may be too easy, the precursor alone still stops up to 650 °C in rev-vdW-DF2. Other residues, or fragments that don't reach bare C, can still shut the face, so that is no sign of stability either. Near or below the simulated amounts of F*, DFT's layers rebuild the face or react, so their saturation is unsure, and a real face may go on reacting.", "rev-vdW-DF2": 0.0, "r²SCAN+rVV10": 0.0, "optB88-vdW": 0.0, "RPBE": 0.0}, {"member": "Al(N(CH3)2)3 and then H2", "note": "As the precursor lands, a ligand already lets go of much of its hold on the metal, so its binding includes that, and its first barriers aren't those of the whole molecule. Whether a search finds such a form is partly chance, and can make similar precursors' binding differ by over 2 eV. The precursor's carbon has no sink in the model's main runs, so any that stays shuts the face, and limits the growth by assumption. A lack of deposition by the precursor alone, or a window's upper end, is therefore no sign that it's stable. In the other limit, if its carbon can also become graphite with no barrier, which may be too easy, the precursor alone still stops up to 650 °C in rev-vdW-DF2. Other residues, or fragments that don't reach bare C, can still shut the face, so that is no sign of stability either. Near or below the simulated amounts of F* and O*, DFT's layers rebuild the face or react, so their saturation is unsure, and a real face may go on reacting.", "rev-vdW-DF2": 0.0, "r²SCAN+rVV10": 0.0, "optB88-vdW": 0.0, "RPBE": 0.0}, {"member": "AlCl3 and then H2", "note": "As the precursor lands, a ligand already lets go of much of its hold on the metal, so its binding includes that, and its first barriers aren't those of the whole molecule. Whether a search finds such a form is partly chance, and can make similar precursors' binding differ by over 2 eV. The precursor's carbon has no sink in the model's main runs, so any that stays shuts the face, and limits the growth by assumption. A lack of deposition by the precursor alone, or a window's upper end, is therefore no sign that it's stable. In the other limit, if its carbon can also become graphite with no barrier, which may be too easy, the precursor alone still stops up to 650 °C in rev-vdW-DF2. Other residues, or fragments that don't reach bare C, can still shut the face, so that is no sign of stability either. Near or below the simulated amounts of Cu*, F* and O*, DFT's layers rebuild the face or react, so their saturation is unsure, and a real face may go on reacting.", "rev-vdW-DF2": 0.0, "r²SCAN+rVV10": 0.0, "optB88-vdW": 0.0, "RPBE": 0.0}, {"member": "AlH(CH3)2", "note": "As the precursor lands, a ligand already lets go of much of its hold on the metal, so its binding includes that, and its first barriers aren't those of the whole molecule. Whether a search finds such a form is partly chance, and can make similar precursors' binding differ by over 2 eV. The precursor's carbon has no sink in the model's main runs, so any that stays shuts the face, and limits the growth by assumption. A lack of deposition by the precursor alone, or a window's upper end, is therefore no sign that it's stable. In the other limit, if its carbon can also become graphite with no barrier, which may be too easy, the precursor alone still stops up to 650 °C in rev-vdW-DF2. Other residues, or fragments that don't reach bare C, can still shut the face, so that is no sign of stability either. Near or below the simulated amounts of F* and O*, DFT's layers rebuild the face or react, so their saturation is unsure, and a real face may go on reacting.", "rev-vdW-DF2": 0.0, "r²SCAN+rVV10": 0.0, "optB88-vdW": 0.0, "RPBE": 0.0}, {"member": "AlH3(N(CH3)3)", "note": "As the precursor lands, a ligand already lets go of much of its hold on the metal, so its binding includes that, and its first barriers aren't those of the whole molecule. Whether a search finds such a form is partly chance, and can make similar precursors' binding differ by over 2 eV. The precursor's carbon has no sink in the model's main runs, so any that stays shuts the face, and limits the growth by assumption. A lack of deposition by the precursor alone, or a window's upper end, is therefore no sign that it's stable. In the other limit, if its carbon can also become graphite with no barrier, which may be too easy, the precursor alone still stops up to 650 °C in rev-vdW-DF2. Other residues, or fragments that don't reach bare C, can still shut the face, so that is no sign of stability either. No calculated solid limits how fast AlH3 can leave, so that volatility is assumed. In r²SCAN+rVV10 the equations couldn't be integrated at some temperatures up to 400 °C, which count as giving no growth. Near or below the simulated amounts of F* and O*, DFT's layers rebuild the face or react, so their saturation is unsure, and a real face may go on reacting.", "rev-vdW-DF2": 0.0, "r²SCAN+rVV10": 0.0, "optB88-vdW": 0.0, "RPBE": 0.0}, {"member": "AlI3 and then H2", "note": "As the precursor lands, a ligand already lets go of much of its hold on the metal, so its binding includes that, and its first barriers aren't those of the whole molecule. Whether a search finds such a form is partly chance, and can make similar precursors' binding differ by over 2 eV. The precursor's carbon has no sink in the model's main runs, so any that stays shuts the face, and limits the growth by assumption. A lack of deposition by the precursor alone, or a window's upper end, is therefore no sign that it's stable. In the other limit, if its carbon can also become graphite with no barrier, which may be too easy, the precursor alone still stops up to 650 °C in rev-vdW-DF2. Other residues, or fragments that don't reach bare C, can still shut the face, so that is no sign of stability either. Up to 400 °C the film is etched as CuI in only some functionals (350 to 400 °C in RPBE), so that may be their error. At 350 °C that gas's vapour pressure is about 1e-5 Pa in rev-vdW-DF2, 1e-9 Pa in r²SCAN+rVV10, 1e-6 Pa in optB88-vdW and 1e2 Pa in RPBE. Near or below the simulated amounts of Cu*, F*, I* and O*, DFT's layers rebuild the face or react, so their saturation is unsure, and a real face may go on reacting.", "rev-vdW-DF2": 0.0, "r²SCAN+rVV10": 0.0, "optB88-vdW": 0.0, "RPBE": 0.0}], "agreement": {"margin": 25.0, "all methods but RPBE": {"on_each_member's_sign": {"agree": 0, "disagree": 0, "too_close_to_tell": 10}, "on_each_pair's_order": {"agree": 0, "disagree": 0, "too_close_to_tell": 45}}, "all methods": {"on_each_member's_sign": {"agree": 0, "disagree": 0, "too_close_to_tell": 10}, "on_each_pair's_order": {"agree": 0, "disagree": 0, "too_close_to_tell": 45}}, "r²SCAN+rVV10 against rev-vdW-DF2": {"on_each_member's_sign": {"agree": 0, "disagree": 0, "too_close_to_tell": 10}, "on_each_pair's_order": {"agree": 0, "disagree": 0, "too_close_to_tell": 45}, "mean_difference": 0.0, "mean_absolute_difference_as_percent_of_the_mean_size": null, "mean_absolute_difference_in_changes_between_members_as_percent_of_their_mean_size": null}, "optB88-vdW against rev-vdW-DF2": {"on_each_member's_sign": {"agree": 0, "disagree": 0, "too_close_to_tell": 10}, "on_each_pair's_order": {"agree": 0, "disagree": 0, "too_close_to_tell": 45}, "mean_difference": 0.0, "mean_absolute_difference_as_percent_of_the_mean_size": null, "mean_absolute_difference_in_changes_between_members_as_percent_of_their_mean_size": null}, "RPBE against rev-vdW-DF2": {"on_each_member's_sign": {"agree": 0, "disagree": 0, "too_close_to_tell": 10}, "on_each_pair's_order": {"agree": 0, "disagree": 0, "too_close_to_tell": 45}, "mean_difference": 0.0, "mean_absolute_difference_as_percent_of_the_mean_size": null, "mean_absolute_difference_in_changes_between_members_as_percent_of_their_mean_size": null}}}]}